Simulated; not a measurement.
{"formula": "IrPt3Sn4", "space_group": "P2/m", "property": "orbital make-up of the electronic states", "method": {"name": "r²SCAN, with Löwdin's projections of the states", "program": "our DFT code", "known_error": "In our tests on 61 crystals, our DFT code and VASP agreed within 0.05 eV on a centre and 1 point on a share nine times in ten, but another choice of orbitals often changes a share by 10 to 60% of itself, and typically moves a centre by 0.1 eV, or by 0.3 for an early metal's d and 0.7 for a metal's p."}, "notes": ["Our DFT code projects the states on free atoms' orbitals, made orthogonal by Löwdin's method, and our own script averages over energy, so counts and shares are approximate.", "A shell's centre is the mean energy of the middle 80% of its filled states, over all its element's atoms, and its marks are the means around their 10% and 90% points. Its count includes its share of the bonds, so a formally empty shell has one too.", "Energies are from the Fermi level, and states are counted down to −12 eV, or −17 for Sn 5s and Sn 5p. A shell may have gaps between its marks, so its centre is a mean and needn't be a level. Weight in a distant band can pull a mark far out, and the centre too.", "Densities of states are of both spins, and are converged to about 5%, except beside narrow peaks and in dips. Those at the Fermi level are averaged over about 0.1 eV, so beside a steep edge they take in its tail.", "The rest of the states lies in shells that aren't named, such as most elements' outer s, or in no orbital, as between the atoms. Most metals' empty p shells aren't projected on, so their neighbours' counts and shares take in part of that weight.", "These states are calculated without spin–orbit coupling, which would split Ir 5d, Pt 5d and Sn 5p."], "structure": {"cell": {"a": 5.518, "b": 4.09, "c": 7.115, "beta": 90.07}, "sites": [["Ir", "1a", 0, 0, 0], ["Pt", "1d", 0.5, 0, 0], ["Pt", "1f", 0, 0.5, 0.5], ["Pt", "1h", 0.5, 0.5, 0.5], ["Sn", "2m", 0.2475, 0, 0.3287], ["Sn", "2n", 0.2428, 0.5, 0.8369]], "relaxed_in": "r²SCAN", "starting_structure": "a guess, made by putting other elements into another crystal's structure, and relaxing or resizing it with learned potentials"}, "values": {"filled_shells": {"Ir 5d": {"electrons_per_atom": 8.2, "centre_eV": -2.75, "lower_mark_eV": -5.4, "upper_mark_eV": -1.1}, "Pt 5d": {"electrons_per_atom": 9.0, "centre_eV": -3.78, "lower_mark_eV": -5.8, "upper_mark_eV": -2.0}, "Sn 5s": {"electrons_per_atom": 1.5, "centre_eV": -7.78, "lower_mark_eV": -10.0, "upper_mark_eV": -2.4}, "Sn 5p": {"electrons_per_atom": 2.5, "centre_eV": -3.85, "lower_mark_eV": -7.3, "upper_mark_eV": -0.8}}, "states_at_the_fermi_level_per_eV_per_atom": 0.39, "mean_states_per_eV_per_atom_in_ranges_from_the_fermi_level": {"−1.5 to 0 eV": 0.46, "−0.3 to 0 eV": 0.38, "0 to 0.3 eV": 0.35, "0 to 1.5 eV": 0.36}, "shares_at_the_fermi_level_percent": {"Sn 5p": 48, "Pt 5d": 23, "Ir 5d": 13, "Sn 5s": 8, "the rest": 8}, "states_at_the_fermi_level_per_eV_per_atom_of_its_element": {"Ir 5d": 0.41, "Pt 5d": 0.24, "Sn 5s": 0.063, "Sn 5p": 0.38}}, "ground_state": {"method": "r²SCAN", "program": "our DFT code", "energy_above_hull_meV_per_atom": 0, "magnetic_order": "none"}, "notes_on_the_results": {"notes": ["Within 1.5 eV of the Fermi level the density of states, per eV and atom and averaged over about 0.1 eV, is highest (0.81) at −1.45 eV. Within 1.5 eV of the Fermi level it is lowest (0.32) at +0.45 eV."]}, "run_times": {"this_property": ["Our DFT code, r²SCAN single point with density of states (8 atoms, 315 k-points, 1,728-point k-mesh for the density of states): 33 s on 16 vCPUs (AMD EPYC)."]}}